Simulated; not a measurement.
{"series": "On bare wurtzite ZnO(10-10), one Zn atom takes 2 Cl and then one PMe₃ after another", "what_changes": "their number", "about": "These values are gathered from the members' own records, and the series may have further members that aren't given here. A pair of members is compared in the methods that have both. The methods disagree on it if two put it in opposite orders, each by more than any stated margin, and it's otherwise too close to tell if one is within that margin. Signs are counted likewise. A percentage is null where the mean size is within the margin. Agreement between methods doesn't show that they're right.", "quantities": [{"quantity": "the energy to take up the last ligand, in eV", "methods_and_checks": ["A model of a step in thermal atomic layer etching. Materials and reagents are varied systematically, so this pair needn't be a known or workable etch. Each value is the energy of its equation's right side less the left, so a large positive one is a very unfavourable step. What isn't in square brackets is a gas. Each gas is the one written molecule, though some would condense or form dimers, as those of Al and Ga do strongly. Plane-wave PAW DFT, with no zero-point terms. Learned potentials proposed the structures, r²SCAN+rVV10 converged them, and any other method is a single point on those. RPBE has no dispersion term, so can put a state that dispersion binds, as it does a large adsorbed molecule, far too high. This sort of step hasn't been checked against measurements on surfaces. With two or more ligands on the atom, one search alone can miss a far lower form. "], "members": [{"member": "1", "note": "[Zn with 2 Cl, 2 H] + PMe₃ → [Zn with 2 Cl and 1 PMe₃, 2 H]. With 2 Cl, a ligand is mainly bonded to a neighbouring Zn atom. With 2 Cl and 1 PMe₃, the Zn atom has moved 6.5 Å from its site, and is already partly removed. PMe₃ is trimethylphosphine. By a learned potential, the surface with 2 Cl and 1 PMe₃ on its Zn atom and 2 H on its O atoms is metastable by about 0.4 eV.", "r²SCAN+rVV10": -1.45, "HSE06-D3(BJ)": -1.51, "rev-vdW-DF2": -1.34, "RPBE": -0.71, "ωB97M-V": -1.34}, {"member": "2", "note": "[Zn with 2 Cl and 1 PMe₃, 2 H] + PMe₃ → [Zn with 2 Cl and 2 PMe₃, 2 H]. With 2 Cl and 1 PMe₃, the Zn atom has moved 6.5 Å from its site, and is already partly removed. With 2 Cl and 2 PMe₃, the Zn atom has moved 7.1 Å from its site, and is already partly removed. With 2 Cl and 2 PMe₃, a ligand is mainly bonded to a neighbouring Zn atom. PMe₃ is trimethylphosphine. By a learned potential, the surface with 2 Cl and 1 PMe₃ on its Zn atom and 2 H on its O atoms is metastable by about 0.4 eV.", "r²SCAN+rVV10": -1.28, "HSE06-D3(BJ)": -1.37, "rev-vdW-DF2": -1.11, "RPBE": -0.12, "ωB97M-V": -1.27}], "agreement": {"margin": 0.03, "all methods but RPBE": {"on_each_member's_sign": {"agree": 2, "disagree": 0}, "on_each_pair's_order": {"agree": 1, "disagree": 0}}, "all methods": {"on_each_member's_sign": {"agree": 2, "disagree": 0}, "on_each_pair's_order": {"agree": 1, "disagree": 0}}, "HSE06-D3(BJ) against r²SCAN+rVV10": {"on_each_member's_sign": {"agree": 2, "disagree": 0}, "on_each_pair's_order": {"agree": 1, "disagree": 0}, "mean_difference": -0.075, "mean_absolute_difference_as_percent_of_the_mean_size": 5.5, "mean_absolute_difference_in_changes_between_members_as_percent_of_their_mean_size": 17.6}, "rev-vdW-DF2 against r²SCAN+rVV10": {"on_each_member's_sign": {"agree": 2, "disagree": 0}, "on_each_pair's_order": {"agree": 1, "disagree": 0}, "mean_difference": 0.14, "mean_absolute_difference_as_percent_of_the_mean_size": 10.3, "mean_absolute_difference_in_changes_between_members_as_percent_of_their_mean_size": 35.3}, "ωB97M-V against r²SCAN+rVV10": {"on_each_member's_sign": {"agree": 2, "disagree": 0}, "on_each_pair's_order": {"agree": 1, "disagree": 0}, "mean_difference": 0.06, "mean_absolute_difference_as_percent_of_the_mean_size": 4.4, "mean_absolute_difference_in_changes_between_members_as_percent_of_their_mean_size": 58.8}, "RPBE against r²SCAN+rVV10": {"on_each_member's_sign": {"agree": 2, "disagree": 0}, "on_each_pair's_order": {"agree": 1, "disagree": 0}, "mean_difference": 0.95, "mean_absolute_difference_as_percent_of_the_mean_size": 69.6, "mean_absolute_difference_in_changes_between_members_as_percent_of_their_mean_size": 247.1}}}, {"quantity": "the energy for the atom to leave with its ligands, in eV", "methods_and_checks": ["A model of a step in thermal atomic layer etching. Materials and reagents are varied systematically, so this pair needn't be a known or workable etch. Each value is the energy of its equation's right side less the left, so a large positive one is a very unfavourable step. What isn't in square brackets is a gas. Each gas is the one written molecule, though some would condense or form dimers, as those of Al and Ga do strongly. Plane-wave PAW DFT, with no zero-point terms. Learned potentials proposed the structures, r²SCAN+rVV10 converged them, and any other method is a single point on those. RPBE has no dispersion term, so can put a state that dispersion binds, as it does a large adsorbed molecule, far too high. This sort of step hasn't been checked against measurements on surfaces. With two or more ligands on the atom, one search alone can miss a far lower form. "], "members": [{"member": "1", "note": "[Zn with 2 Cl and 1 PMe₃, 2 H] → [vacancy, 2 H] + ZnCl₂(PMe₃). With 2 Cl and 1 PMe₃, the Zn atom has moved 6.5 Å from its site, and is already partly removed. By a learned potential, the surface with 2 Cl and 1 PMe₃ on its Zn atom and 2 H on its O atoms is metastable by about 0.4 eV.", "r²SCAN+rVV10": 3.4, "HSE06-D3(BJ)": 3.47, "rev-vdW-DF2": 2.9, "RPBE": 1.44, "ωB97M-V": 3.39}, {"member": "2", "note": "[Zn with 2 Cl and 2 PMe₃, 2 H] → [vacancy, 2 H] + ZnCl₂(PMe₃)₂. With 2 Cl and 2 PMe₃, the Zn atom has moved 7.1 Å from its site, and is already partly removed. With 2 Cl and 2 PMe₃, a ligand is mainly bonded to a neighbouring Zn atom. By a learned potential, the surface with 2 Cl and 2 PMe₃ on its Zn atom and 2 H on its O atoms is metastable by about 0.3 eV.", "r²SCAN+rVV10": 3.59, "HSE06-D3(BJ)": 3.79, "rev-vdW-DF2": 3.09, "RPBE": 1.04, "ωB97M-V": 3.68}], "agreement": {"margin": 0.03, "all methods but RPBE": {"on_each_member's_sign": {"agree": 2, "disagree": 0}, "on_each_pair's_order": {"agree": 1, "disagree": 0}}, "all methods": {"on_each_member's_sign": {"agree": 2, "disagree": 0}, "on_each_pair's_order": {"agree": 0, "disagree": 1}}, "HSE06-D3(BJ) against r²SCAN+rVV10": {"on_each_member's_sign": {"agree": 2, "disagree": 0}, "on_each_pair's_order": {"agree": 1, "disagree": 0}, "mean_difference": 0.135, "mean_absolute_difference_as_percent_of_the_mean_size": 3.9, "mean_absolute_difference_in_changes_between_members_as_percent_of_their_mean_size": 68.4}, "rev-vdW-DF2 against r²SCAN+rVV10": {"on_each_member's_sign": {"agree": 2, "disagree": 0}, "on_each_pair's_order": {"agree": 1, "disagree": 0}, "mean_difference": -0.5, "mean_absolute_difference_as_percent_of_the_mean_size": 14.3, "mean_absolute_difference_in_changes_between_members_as_percent_of_their_mean_size": 0.0}, "ωB97M-V against r²SCAN+rVV10": {"on_each_member's_sign": {"agree": 2, "disagree": 0}, "on_each_pair's_order": {"agree": 1, "disagree": 0}, "mean_difference": 0.04, "mean_absolute_difference_as_percent_of_the_mean_size": 1.4, "mean_absolute_difference_in_changes_between_members_as_percent_of_their_mean_size": 52.6}, "RPBE against r²SCAN+rVV10": {"on_each_member's_sign": {"agree": 2, "disagree": 0}, "on_each_pair's_order": {"agree": 0, "disagree": 1}, "mean_difference": -2.25, "mean_absolute_difference_as_percent_of_the_mean_size": 64.5, "mean_absolute_difference_in_changes_between_members_as_percent_of_their_mean_size": 310.5}}}, {"quantity": "the energy of the whole removal from this site, in eV", "methods_and_checks": ["A model of a step in thermal atomic layer etching. Materials and reagents are varied systematically, so this pair needn't be a known or workable etch. Each value is the energy of its equation's right side less the left, so a large positive one is a very unfavourable step. What isn't in square brackets is a gas. Each gas is the one written molecule, though some would condense or form dimers, as those of Al and Ga do strongly. Plane-wave PAW DFT, with no zero-point terms. Learned potentials proposed the structures, r²SCAN+rVV10 converged them, and any other method is a single point on those. RPBE has no dispersion term, so can put a state that dispersion binds, as it does a large adsorbed molecule, far too high. This sort of step hasn't been checked against measurements on surfaces. With two or more ligands on the atom, one search alone can miss a far lower form. "], "members": [{"member": "1", "note": "[surface] + 2 HCl + PMe₃ → [vacancy, 2 H] + ZnCl₂(PMe₃).", "r²SCAN+rVV10": -2.29, "HSE06-D3(BJ)": -2.31, "rev-vdW-DF2": -2.21, "RPBE": -2.34, "ωB97M-V": -2.26}, {"member": "2", "note": "[surface] + 2 HCl + 2 PMe₃ → [vacancy, 2 H] + ZnCl₂(PMe₃)₂.", "r²SCAN+rVV10": -3.38, "HSE06-D3(BJ)": -3.36, "rev-vdW-DF2": -3.13, "RPBE": -2.85, "ωB97M-V": -3.24}], "agreement": {"margin": 0.03, "all methods but RPBE": {"on_each_member's_sign": {"agree": 2, "disagree": 0}, "on_each_pair's_order": {"agree": 1, "disagree": 0}}, "all methods": {"on_each_member's_sign": {"agree": 2, "disagree": 0}, "on_each_pair's_order": {"agree": 1, "disagree": 0}}, "HSE06-D3(BJ) against r²SCAN+rVV10": {"on_each_member's_sign": {"agree": 2, "disagree": 0}, "on_each_pair's_order": {"agree": 1, "disagree": 0}, "mean_difference": 0.0, "mean_absolute_difference_as_percent_of_the_mean_size": 0.7, "mean_absolute_difference_in_changes_between_members_as_percent_of_their_mean_size": 3.7}, "rev-vdW-DF2 against r²SCAN+rVV10": {"on_each_member's_sign": {"agree": 2, "disagree": 0}, "on_each_pair's_order": {"agree": 1, "disagree": 0}, "mean_difference": 0.165, "mean_absolute_difference_as_percent_of_the_mean_size": 5.8, "mean_absolute_difference_in_changes_between_members_as_percent_of_their_mean_size": 15.6}, "ωB97M-V against r²SCAN+rVV10": {"on_each_member's_sign": {"agree": 2, "disagree": 0}, "on_each_pair's_order": {"agree": 1, "disagree": 0}, "mean_difference": 0.085, "mean_absolute_difference_as_percent_of_the_mean_size": 3.0, "mean_absolute_difference_in_changes_between_members_as_percent_of_their_mean_size": 10.1}, "RPBE against r²SCAN+rVV10": {"on_each_member's_sign": {"agree": 2, "disagree": 0}, "on_each_pair's_order": {"agree": 1, "disagree": 0}, "mean_difference": 0.24, "mean_absolute_difference_as_percent_of_the_mean_size": 10.2, "mean_absolute_difference_in_changes_between_members_as_percent_of_their_mean_size": 53.2}}}, {"quantity": "the energy of the whole removal from the bulk crystal, in eV", "methods_and_checks": ["A model of a step in thermal atomic layer etching. Materials and reagents are varied systematically, so this pair needn't be a known or workable etch. Each value is the energy of its equation's right side less the left, so a large positive one is a very unfavourable step. What isn't in square brackets is a gas. Each gas is the one written molecule, though some would condense or form dimers, as those of Al and Ga do strongly. Plane-wave PAW DFT, with no zero-point terms. Learned potentials proposed the structures, r²SCAN+rVV10 converged them, and any other method is a single point on those. RPBE has no dispersion term, so can put a state that dispersion binds, as it does a large adsorbed molecule, far too high. This sort of step hasn't been checked against measurements on surfaces. With two or more ligands on the atom, one search alone can miss a far lower form. "], "members": [{"member": "1", "note": "[Zn's share of the crystal] + 2 HCl + PMe₃ → ZnCl₂(PMe₃) + H₂O.", "r²SCAN+rVV10": -1.04, "HSE06-D3(BJ)": -1.15, "rev-vdW-DF2": -1.1, "RPBE": -1.58, "ωB97M-V": -1.0}, {"member": "2", "note": "[Zn's share of the crystal] + 2 HCl + 2 PMe₃ → ZnCl₂(PMe₃)₂ + H₂O.", "r²SCAN+rVV10": -2.13, "HSE06-D3(BJ)": -2.2, "rev-vdW-DF2": -2.03, "RPBE": -2.09, "ωB97M-V": -1.98}], "agreement": {"margin": 0.03, "all methods but RPBE": {"on_each_member's_sign": {"agree": 2, "disagree": 0}, "on_each_pair's_order": {"agree": 1, "disagree": 0}}, "all methods": {"on_each_member's_sign": {"agree": 2, "disagree": 0}, "on_each_pair's_order": {"agree": 1, "disagree": 0}}, "HSE06-D3(BJ) against r²SCAN+rVV10": {"on_each_member's_sign": {"agree": 2, "disagree": 0}, "on_each_pair's_order": {"agree": 1, "disagree": 0}, "mean_difference": -0.09, "mean_absolute_difference_as_percent_of_the_mean_size": 5.7, "mean_absolute_difference_in_changes_between_members_as_percent_of_their_mean_size": 3.7}, "rev-vdW-DF2 against r²SCAN+rVV10": {"on_each_member's_sign": {"agree": 2, "disagree": 0}, "on_each_pair's_order": {"agree": 1, "disagree": 0}, "mean_difference": 0.02, "mean_absolute_difference_as_percent_of_the_mean_size": 5.0, "mean_absolute_difference_in_changes_between_members_as_percent_of_their_mean_size": 14.7}, "ωB97M-V against r²SCAN+rVV10": {"on_each_member's_sign": {"agree": 2, "disagree": 0}, "on_each_pair's_order": {"agree": 1, "disagree": 0}, "mean_difference": 0.095, "mean_absolute_difference_as_percent_of_the_mean_size": 6.0, "mean_absolute_difference_in_changes_between_members_as_percent_of_their_mean_size": 10.1}, "RPBE against r²SCAN+rVV10": {"on_each_member's_sign": {"agree": 2, "disagree": 0}, "on_each_pair's_order": {"agree": 1, "disagree": 0}, "mean_difference": -0.25, "mean_absolute_difference_as_percent_of_the_mean_size": 18.3, "mean_absolute_difference_in_changes_between_members_as_percent_of_their_mean_size": 53.2}}}]}